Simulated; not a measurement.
{"series": "N at the Σ3 (112)[1-10] symmetric tilt boundary of bcc metals", "what_changes": "the host", "about": "These values are gathered from the members' own records, and the series may have further members that aren't given here. A pair of members is compared in the methods that have both. The methods disagree on it if two put it in opposite orders, each by more than any stated margin, and it's otherwise too close to tell if one is within that margin. Signs are counted likewise. A percentage is null where the mean size is within the margin. Agreement between methods doesn't show that they're right.", "quantities": [{"quantity": "segregation energy, in eV: the guest's lowest form at the boundary less its lowest in the bulk, so negative where it's bound", "methods_and_checks": ["r²SCAN relaxations, from a learned potential's search, with the other methods as single points on those structures, scaled to their own lattices. They're at 0 K, with one guest in a small periodic cell. In our tests on 14 cases in metals, twice the area moved the lowest segregation energy by 0.04 eV on average (6% of the mean size, and at most 0.20 eV), and the change in the work of separation by 0.05 eV on average (5% of the mean size, and at most 0.39 eV). Harder searches on other potentials found a form over 0.05 eV lower, in the bulk or at the boundary, in none of 40 random cases, and on the faces in 1 of 40. This sort missed its lab check, of segregation energies in metals. Differences between guests' enthalpies in one metal were off by 0.43 eV, or 139% of their measured size. The median of three of our higher-energy boundaries stood for a polycrystal. Ours is the lowest site's energy at 0 K, while a measurement is made hot, and averages over many sites."], "members": [{"member": "Mo", "r²SCAN": -1.46, "PBEsol": -1.44, "RPBE": -1.34}, {"member": "Ta", "r²SCAN": -0.39, "PBEsol": -0.42, "RPBE": -0.38}, {"member": "W", "r²SCAN": -1.84, "PBEsol": -1.82, "RPBE": -1.68}], "agreement": {"margin": 0.05, "all methods": {"on_each_member's_sign": {"agree": 3, "disagree": 0}, "on_each_pair's_order": {"agree": 3, "disagree": 0}}, "PBEsol against r²SCAN": {"on_each_member's_sign": {"agree": 3, "disagree": 0}, "on_each_pair's_order": {"agree": 3, "disagree": 0}, "mean_difference": 0.00333, "mean_absolute_difference_as_percent_of_the_mean_size": 1.9, "mean_absolute_difference_in_changes_between_members_as_percent_of_their_mean_size": 3.4}, "RPBE against r²SCAN": {"on_each_member's_sign": {"agree": 3, "disagree": 0}, "on_each_pair's_order": {"agree": 3, "disagree": 0}, "mean_difference": 0.0967, "mean_absolute_difference_as_percent_of_the_mean_size": 7.9, "mean_absolute_difference_in_changes_between_members_as_percent_of_their_mean_size": 10.3}}}, {"quantity": "change in the ideal work of separation, in eV for each guest, when the boundary is parted into two free faces, with the guest in its lowest form on or just under either face", "methods_and_checks": ["r²SCAN relaxations, from a learned potential's search, with the other methods as single points on those structures, scaled to their own lattices. They're at 0 K, with one guest in a small periodic cell. In our tests on 14 cases in metals, twice the area moved the lowest segregation energy by 0.04 eV on average (6% of the mean size, and at most 0.20 eV), and the change in the work of separation by 0.05 eV on average (5% of the mean size, and at most 0.39 eV). Harder searches on other potentials found a form over 0.05 eV lower, in the bulk or at the boundary, in none of 40 random cases, and on the faces in 1 of 40. This sort passed its lab check, of the sign of a guest's effect on cohesion in metals. Most of those measurements are loose, and the size of the change is unchecked."], "members": [{"member": "Mo", "r²SCAN": -0.62, "PBEsol": -0.51, "RPBE": -0.75}, {"member": "Ta", "note": "In r²SCAN, on the faces, the cell without the guest is magnetic, which may be an artefact.", "r²SCAN": 0.07, "PBEsol": 0.14, "RPBE": -0.09}, {"member": "W", "r²SCAN": -1.21, "PBEsol": -1.04, "RPBE": -1.38}], "agreement": {"margin": 0.05, "all methods": {"on_each_member's_sign": {"agree": 2, "disagree": 1}, "on_each_pair's_order": {"agree": 3, "disagree": 0}}, "PBEsol against r²SCAN": {"on_each_member's_sign": {"agree": 3, "disagree": 0}, "on_each_pair's_order": {"agree": 3, "disagree": 0}, "mean_difference": 0.117, "mean_absolute_difference_as_percent_of_the_mean_size": 18.4, "mean_absolute_difference_in_changes_between_members_as_percent_of_their_mean_size": 7.8}, "RPBE against r²SCAN": {"on_each_member's_sign": {"agree": 2, "disagree": 1}, "on_each_pair's_order": {"agree": 3, "disagree": 0}, "mean_difference": -0.153, "mean_absolute_difference_as_percent_of_the_mean_size": 24.2, "mean_absolute_difference_in_changes_between_members_as_percent_of_their_mean_size": 3.1}}}]}